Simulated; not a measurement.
{"reaction": "Hf(CH3O)3Cp + SiF(OH)(OSiH3)2 → Hf(OSiF(OSiH3)2)(CH3O)2Cp + CH3OH", "site": "SiF(OH)(OSiH3)2 stands for a silanol beside a fluoride. The surface is silica.", "what": "Exchange. It breaks Hf–O and H–O, and makes Hf–O and H–O.", "abbreviations": {"Cp": "cyclopentadienyl, C5H5"}, "about": "In area-selective deposition, unwanted growth often starts at a few sites or flaws of the surface that should stay bare. This is one first reaction at such a site, of a precursor, a fragment of one, an inhibitor, a co-reactant or a by-product. The second reactant is a small molecule that stands for one site of a surface, and its other groups only cap the bonds that would go on into the solid. It's free in the gas, so it lacks the solid's stiffness, crowding and neighbouring sites, and a cap that bends round and binds can set a value or a trend. Each molecule is taken as a monomer, though some dimerise, as many of Al's do. The entropies and rates are those of two free molecules, so they don't give a chance of sticking to a surface. The reaction was listed by rule, so the same pair may react faster in another way, and its molecules may never have been made. A complex may be held by a cap, and needn't be the lowest. Formulas show which atoms were joined at the start, and no multiple bonds.", "method": {"program": "PySCF 2.15.1, in Gaussian basis sets with density fitting. Elements beyond Kr have scalar-relativistic core potentials, and lighter ones no relativity.", "search": "The learned potential OrbMol-v2 searched each molecule's shapes, conformers and spins. It sought the path from random guesses with the bonds half made, and by drawing the free molecules together, and followed each saddle down on both sides. Isomers of one complex are taken to interconvert freely.", "structures": "The lowest few forms of each molecule and the lowest path's saddles were relaxed in ωB97X-D3(BJ), in def2-TZVP with def2-SVP on C and H. So were that path's intermediates, and the reactants' complex and the deepest one where the potential binds them by over 34 kJ/mol, in one whole spin. That functional also gave the harmonic vibrations (by finite differences), the dipoles, the Mayer bond orders and the Hirshfeld charges, whose free atoms are spherical, spin-restricted Hartree–Fock ones.", "energies": "Single points on those structures in def2-TZVPD, with no counterpoise correction. ωB97M-V is the main method, and each molecule has the spin that is lowest in it. Open shells are unrestricted, and so is a singlet saddle, pair's complex or molecule with a partly filled d shell, where ωB97X-D3(BJ) finds that lower. Those states were tested for stability only in that functional, from which the others start. The d⁰ molecules of Cr, Ru and Os were tested too, unless a doubt says otherwise, but are taken as open shells only where all four functionals prefer that by 8 kJ/mol or more, since exact exchange favours it. Other singlet molecules are restricted and untested. r²SCAN has no exact exchange, and usually puts barriers too low. Spin–orbit coupling is left out, but for the levels of free O, OH and halogen atoms, which are from separate first-order PBE0 runs in our DFT code.", "thermal_terms": "Ideal gases at 1 bar, of rigid rotors with unscaled harmonic vibrations, each in one conformer. The entropy of modes under about 100 cm⁻¹ is damped by Grimme's formula. All the methods share these terms.", "rates": "Transition-state theory from the free reactants over each saddle, with Eckart's tunnelling. That is in series with their meeting, as hard spheres 5 Å across, and with the products' parting, by detailed balance with such a meeting (or for a single product, with its falling apart at kT/h). They're forward rates, in the limit of high pressure, with any complex in a steady state. An error of 10 kJ/mol changes one eightfold at 300 °C. The shared entropies' error can be tenfold too, and isn't in the spread."}, "known_errors": ["Against measurements on small molecules, ωB97M-V missed three of our five marks. Its reaction enthalpies are off by 7 kJ/mol on average (8%) in 27 cases with no transition metal, which passed, and by 20 (24%) in 14 with one, which missed. Its 16 rates of abstraction are off threefold on average, which passed. Its 12 other rates are off twentyfold, and their changes between like cases by 106%, which missed. The worst are its only two of transition metals: Ti(NMe2)4 with NH3 is ten million times too slow, for no known reason, and Fe(CO)4 with H2, which changes spin, 20,000 times too fast. Its 20 activation energies are off by 7 kJ/mol (42%), which missed. In that order CCSD(T), which lacks that Ti case, is off by 6%, 16%, elevenfold, eightfold and 21%. Four more cases have no calculated rate. Nearly all the rates are of silanes and germanes, and none is of Mo, W, Ru, Rh or Ir, nor of an exchange between centres, a silylation, an addition to an oxo or a transfer of O.", "In 47 random cases with a rate, most of them small, a separate search from other random starts gave one over ten times higher in 1 (2%), by 300,000 times, and over ten times lower in 2.", "DFT refines only the potential's lowest saddle for a stage, unless that fails. ", "No site's model was checked against a measurement on a surface. So a small difference between two sites may be chance."], "molecules": {"Hf(CH3O)3Cp": {"spin": "singlet", "reacting_bonds": ["Hf–O 1.94 Å, order 1.02"], "charges_e": ["Hf +0.73"], "dipole_D": 1.52, "symmetry_number": 1}, "SiF(OH)(OSiH3)2": {"spin": "singlet", "reacting_bonds": ["H–O 0.96 Å, order 0.93"], "dipole_D": 1.27, "symmetry_number": 1}, "Hf(OSiF(OSiH3)2)(CH3O)2Cp": {"spin": "singlet", "reacting_bonds": ["Hf–O 2.00 Å, order 0.84"], "charges_e": ["Hf +0.75"], "dipole_D": 3.89, "symmetry_number": 1}, "CH3OH": {"spin": "singlet", "reacting_bonds": ["H–O 0.96 Å, order 0.98"], "dipole_D": 1.78, "symmetry_number": 1}}, "reaction_enthalpy_at_298_K_kJ_mol": {"ωB97M-V": -39.7, "PW6B95-D3(BJ)": -43.6, "PBE0-D3(BJ)": -38.3, "r²SCAN-D4": -34.9, "range": "8.7 kJ/mol, 22% of their mean size", "signs": "agree"}, "of_which_zero_point_kJ_mol": 4.5, "reaction_entropy_at_298_K_J_mol_K": -55.4, "ωB97M-V_reaction_free_energy_at_1_bar_kJ_mol": {"100 °C": -19.3, "200 °C": -14.2, "300 °C": -9.0, "400 °C": -3.9}, "paths": [{"whole_spin": "singlet", "tries": 224, "path": "The lowest found. A lower one may exist.", "stages": [{"saddle_between": "the reactants' complex and the products' complex, by descents on the potential, whose saddle is like this one", "imaginary_mode_cm-1": "670i", "enthalpy_over_the_free_reactants_at_298_K_kJ_mol": {"ωB97M-V": -57.9, "PW6B95-D3(BJ)": -55.1, "PBE0-D3(BJ)": -51.3, "r²SCAN-D4": -55.2, "range": "6.6 kJ/mol, 12% of their mean size", "signs": "agree"}, "of_which_zero_point_kJ_mol": 3.2, "entropy_at_298_K_J_mol_K": -263.9, "parting": ["Hf–O 2.13 Å, order 0.65", "H–O 1.14 Å, order 0.52"], "forming": ["Hf–O 2.26 Å, order 0.47", "H–O 1.28 Å, order 0.38"], "charge_on_the_first_reactants_atoms_e": 0.13, "structure_Å": "Hf 0.00 0.00 0.00; C 1.07 1.11 2.89; H 1.18 0.05 3.15; H 2.08 1.54 2.77; H 0.56 1.63 3.72; O 0.32 1.24 1.70; C 1.67 -1.28 -2.19; H 2.17 -1.91 -1.44; H 0.85 -1.87 -2.65; H 2.40 -1.04 -2.99; O 1.19 -0.09 -1.61; C 0.88 -2.72 1.56; H 1.54 -3.42 1.03; H 1.26 -2.61 2.59; H -0.13 -3.18 1.62; O 0.84 -1.49 0.91; C -2.25 -0.85 0.69; H -2.36 -1.20 1.71; C -1.85 -1.63 -0.43; H -1.61 -2.69 -0.41; C -1.81 -0.78 -1.56; H -1.51 -1.07 -2.57; C -2.17 0.52 -1.15; H -2.19 1.41 -1.78; C -2.45 0.48 0.24; H -2.73 1.33 0.86; O 0.27 2.22 -0.35; H 0.43 2.12 0.78; Si 1.16 2.94 -1.49; F 1.07 4.51 -1.28; O 0.56 2.62 -2.95; Si 0.80 1.53 -4.15; H 2.18 1.00 -4.13; H 0.58 2.25 -5.43; H -0.19 0.43 -4.08; O 2.73 2.55 -1.37; Si 3.63 1.35 -0.70; H 2.92 0.73 0.45; H 4.87 1.99 -0.18; H 4.01 0.33 -1.69"}], "lowest_complexes_found": [{"what": "the products' complex", "enthalpy_over_the_free_reactants_at_298_K_kJ_mol": {"ωB97M-V": -94.1, "PW6B95-D3(BJ)": -90.9, "PBE0-D3(BJ)": -79.3, "r²SCAN-D4": -82.1, "range": "14.8 kJ/mol, 17% of their mean size", "signs": "agree"}, "entropy_at_298_K_J_mol_K": -258.9, "parting": ["Hf–O 2.38 Å, order 0.34", "H–O 1.97 Å, order 0.04"], "forming": ["Hf–O 2.05 Å, order 0.71", "H–O 0.97 Å, order 0.91"], "charge_on_the_first_reactants_atoms_e": 0.26}, {"what": "the reactants' complex", "enthalpy_over_the_free_reactants_at_298_K_kJ_mol": {"ωB97M-V": -64.6, "PW6B95-D3(BJ)": -61.9, "PBE0-D3(BJ)": -52.2, "r²SCAN-D4": -55.8, "range": "12.4 kJ/mol, 21% of their mean size", "signs": "agree"}, "entropy_at_298_K_J_mol_K": -257.4, "parting": ["Hf–O 2.02 Å, order 0.83", "H–O 0.98 Å, order 0.83"], "forming": ["Hf–O 2.37 Å, order 0.35", "H–O 1.79 Å, order 0.07"], "charge_on_the_first_reactants_atoms_e": 0.0}]}], "rates": {"°C": [100, 200, 300, 400], "log10_rate_constant_cm3_per_molecule_and_s": {"ωB97M-V": [-12.0, -13.3, -14.2, -14.7], "PW6B95-D3(BJ)": [-12.4, -13.7, -14.4, -15.0], "PBE0-D3(BJ)": [-12.9, -14.1, -14.8, -15.2], "r²SCAN-D4": [-12.3, -13.6, -14.4, -14.9], "range": [0.9, 0.8, 0.6, 0.5]}, "ωB97M-V_log10_chance_per_collision": [-2.3, -3.7, -4.6, -5.2], "ωB97M-V_limited_at_300_°C_by": "a saddle", "ωB97M-V_tunnelling_factor_at_the_highest_saddle": [1.0, 1.0, 1.0, 1.0]}, "doubts": ["Some of these results are doubtful; see the notes after them."], "notes_on_the_results": {"doubts": ["Its highest saddle lies below the free reactants in electronic energy, where transition-state theory overstates the rate. No barrier was sought on the way into the complex before it."]}, "run_times": ["search over shapes, conformers and spins, with the learned potential OrbMol-v2, 2 runs (26 to 34 atoms): 138 to 311 s each on 16 vCPUs (AMD EPYC).", "ωB97X-D3(BJ) relaxations and vibrations, and single points in four functionals, in PySCF (26 atoms): 2,390 s on 16 vCPUs (AMD EPYC).", "search over shapes, conformers and spins, with the learned potential OrbMol-v2, 2 runs (6 to 14 atoms): 12 to 97 s each on 4 vCPUs (AMD EPYC).", "ωB97X-D3(BJ) relaxations and vibrations, and single points in four functionals, in PySCF (14 atoms): 922 s on 8 vCPUs (AMD EPYC).", "ωB97X-D3(BJ) relaxations and vibrations, and single points in four functionals, in PySCF (34 atoms): 7,477 s on 32 vCPUs (AMD EPYC).", "ωB97X-D3(BJ) relaxations and vibrations, and single points in four functionals, in PySCF (6 atoms): 31 s on 4 vCPUs (AMD EPYC).", "search for a reaction's path, with the learned potential OrbMol-v2, 2 runs (40 atoms): 2,635 to 3,548 s each on 16 vCPUs (AMD EPYC).", "ωB97X-D3(BJ) saddle search and vibrations, and single points in four functionals, in PySCF (40 atoms): 13,102 s on 32 vCPUs (AMD EPYC).", "ωB97X-D3(BJ) relaxation of a complex, its vibrations, and single points in four functionals, in PySCF, 2 runs (40 atoms): 13,337 to 18,895 s each on 32 vCPUs (AMD EPYC)."]}